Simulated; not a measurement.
{"series": "Interstitials diffusing along the coincidence interface of C54 TiSi2(001) with Ti-terminated TiN(111)", "what_changes": "the moving element", "about": "These values are gathered from the members' own records, and the series may have further members that aren't given here. A pair of members is compared in the methods that have both. The methods disagree on it if two put it in opposite orders, each by more than any stated margin, and it's otherwise too close to tell if one is within that margin. Signs are counted likewise. A percentage is null where the mean size is within the margin. Agreement between methods doesn't show that they're right.", "quantities": [{"quantity": "migration barrier in the easiest direction, in eV", "methods_and_checks": ["r²SCAN forms and saddles in the DFT code, from a learned potential's search, with the other methods as single points on those structures, scaled to their own lattices. They're at 0 K, with one defect in a small periodic cell. Each migration barrier counts from the lowest state in its own cell, so an interface that binds the mover can have a higher one than the crystal and still carry more. A migration barrier leaves out the cost of forming the defect. Antisites weren't sought beside a guest, while one of the host's own defects stands for any small group that was found with that atom less or more. Guests weren't tried inside the liner or cap. This sort missed its lab check, of activation energies along wires' interfaces. Differences between liners or caps were off by 0.39 eV, or 128% of their measured size. Real liners and caps are often amorphous, and ours are crystals."], "members": [{"member": "H as an interstitial", "note": "For H as an interstitial, at the interface: in r²SCAN and RPBE, the cell without the defect is magnetic, which may be an artefact. For H as an interstitial, at the interface: the final single point at its lowest form is magnetic, which lowers it by 0.29 eV in r²SCAN and 0.06 eV in RPBE, and it wasn't relaxed in that state. For H as an interstitial, at the interface: the final single point at its highest point along [110] is magnetic, which lowers it by 0.24 eV in r²SCAN, and it wasn't relaxed in that state.", "r²SCAN": 1.25, "PBEsol": 1.11, "RPBE": 1.13}, {"member": "B as an interstitial", "note": "For B as an interstitial, at the interface: in r²SCAN and RPBE, the cell without the defect is magnetic, which may be an artefact. For B as an interstitial, at the interface: the final single point at its lowest form is magnetic, which lowers it by 0.28 eV in r²SCAN and 0.06 eV in RPBE, and it wasn't relaxed in that state. For B as an interstitial, at the interface: the final single point at its highest point along [110] is magnetic, which lowers it by 0.19 eV in r²SCAN, and it wasn't relaxed in that state.", "r²SCAN": 1.96, "PBEsol": 1.77, "RPBE": 1.73}, {"member": "C as an interstitial", "note": "For C as an interstitial, at the interface: in r²SCAN and RPBE, the cell without the defect is magnetic, which may be an artefact. For C as an interstitial, at the interface: the final single point at its lowest form is magnetic, which lowers it by 0.25 eV in r²SCAN and 0.05 eV in RPBE, and it wasn't relaxed in that state. For C as an interstitial, at the interface: the final single point at its highest point along [110] is magnetic, which lowers it by 0.29 eV in r²SCAN and 0.06 eV in RPBE, and it wasn't relaxed in that state.", "r²SCAN": 1.73, "PBEsol": 1.74, "RPBE": 1.56}, {"member": "N as an interstitial", "note": "For N as an interstitial, at the interface: in r²SCAN and RPBE, the cell without the defect is magnetic, which may be an artefact. For N as an interstitial, at the interface: the final single point at its lowest form is magnetic, which lowers it by 0.24 eV in r²SCAN and 0.05 eV in RPBE, and it wasn't relaxed in that state. For N as an interstitial, at the interface: the final single point at its highest point along [110] is magnetic, which lowers it by 0.24 eV in r²SCAN and 0.05 eV in RPBE, and it wasn't relaxed in that state.", "r²SCAN": 1.92, "PBEsol": 1.86, "RPBE": 1.73}, {"member": "O as an interstitial", "note": "For O as an interstitial, at the interface: in r²SCAN and RPBE, the cell without the defect is magnetic, which may be an artefact. For O as an interstitial, at the interface: the final single point at its lowest form is magnetic, which lowers it by 0.26 eV in r²SCAN and 0.05 eV in RPBE, and it wasn't relaxed in that state. For O as an interstitial, at the interface: the final single point at its highest point along [110] is magnetic, which lowers it by 0.29 eV in r²SCAN and 0.06 eV in RPBE, and it wasn't relaxed in that state.", "r²SCAN": 1.83, "PBEsol": 1.72, "RPBE": 1.65}, {"member": "F as an interstitial", "note": "For F as an interstitial, at the interface: in this narrow cell it can travel through its periodic image, by a closed row of displaced atoms or by leaving a part of itself behind, which is no lone defect's route. Such forms, and the hops whose proposed paths do so, were set aside. For F as an interstitial, at the interface: its lowest form also has Si of the clean cell over 0.7 Å from any site, as when the guest pushes an atom aside or takes its place, or the other material flexes. The relaxed hops of its routes don't pass that form, so its barriers assume equilibrium between the forms, and leaving it may take more. For F as an interstitial, at the interface: in r²SCAN and RPBE, the cell without the defect is magnetic, which may be an artefact. For F as an interstitial, at the interface: the final single point at its lowest form is magnetic, which lowers it by 0.22 eV in r²SCAN, and it wasn't relaxed in that state. For F as an interstitial, at the interface: the final single point at its highest point along [110] is magnetic, which lowers it by 0.16 eV in r²SCAN, and it wasn't relaxed in that state.", "r²SCAN": 2.07, "PBEsol": 1.92, "RPBE": 1.82}, {"member": "the Si interstitial", "note": "For the Si interstitial, at the interface: in r²SCAN and RPBE, the cell without the defect is magnetic, which may be an artefact. For the Si interstitial, at the interface: the final single point at its lowest form is magnetic, which lowers it by 0.14 eV in r²SCAN, and it wasn't relaxed in that state. For the Si interstitial, at the interface: the final single point at its highest point along [110] is magnetic, which lowers it by 0.21 eV in r²SCAN, and it wasn't relaxed in that state. For the Si interstitial, at the interface: its highest hop along [110] moves 7 atoms at once, by 10.8 Å in all, in a cell only 12.6 Å wide, so its barrier may depend on that width.", "r²SCAN": 1.23, "PBEsol": 1.17, "RPBE": 1.16}], "agreement": {"margin": 0.05, "all methods": {"on_each_member's_sign": {"agree": 7, "disagree": 0}, "on_each_pair's_order": {"agree": 16, "disagree": 0, "too_close_to_tell": 5}}, "PBEsol against r²SCAN": {"on_each_member's_sign": {"agree": 7, "disagree": 0}, "on_each_pair's_order": {"agree": 16, "disagree": 0, "too_close_to_tell": 5}, "mean_difference": -0.1, "mean_absolute_difference_as_percent_of_the_mean_size": 6.0, "mean_absolute_difference_in_changes_between_members_as_percent_of_their_mean_size": 20.8}, "RPBE against r²SCAN": {"on_each_member's_sign": {"agree": 7, "disagree": 0}, "on_each_pair's_order": {"agree": 19, "disagree": 0, "too_close_to_tell": 2}, "mean_difference": -0.173, "mean_absolute_difference_as_percent_of_the_mean_size": 10.1, "mean_absolute_difference_in_changes_between_members_as_percent_of_their_mean_size": 18.9}}}, {"quantity": "segregation energy of the lowest state, in eV (negative where it's bound)", "methods_and_checks": ["r²SCAN forms and saddles in the DFT code, from a learned potential's search, with the other methods as single points on those structures, scaled to their own lattices. They're at 0 K, with one defect in a small periodic cell. Each migration barrier counts from the lowest state in its own cell, so an interface that binds the mover can have a higher one than the crystal and still carry more. A migration barrier leaves out the cost of forming the defect. Antisites weren't sought beside a guest, while one of the host's own defects stands for any small group that was found with that atom less or more. Guests weren't tried inside the liner or cap. This sort missed its lab check, of activation energies along wires' interfaces. Differences between liners or caps were off by 0.39 eV, or 128% of their measured size. Real liners and caps are often amorphous, and ours are crystals."], "members": [{"member": "H as an interstitial", "note": "For H as an interstitial, at the interface: in r²SCAN and RPBE, the cell without the defect is magnetic, which may be an artefact. For H as an interstitial, at the interface: the final single point at its lowest form is magnetic, which lowers it by 0.29 eV in r²SCAN and 0.06 eV in RPBE, and it wasn't relaxed in that state. For H as an interstitial, at the interface: the final single point at its highest point along [110] is magnetic, which lowers it by 0.24 eV in r²SCAN, and it wasn't relaxed in that state.", "r²SCAN": -1.1, "PBEsol": -1.02, "RPBE": -1.02}, {"member": "B as an interstitial", "note": "For B as an interstitial, at the interface: in r²SCAN and RPBE, the cell without the defect is magnetic, which may be an artefact. For B as an interstitial, at the interface: the final single point at its lowest form is magnetic, which lowers it by 0.28 eV in r²SCAN and 0.06 eV in RPBE, and it wasn't relaxed in that state. For B as an interstitial, at the interface: the final single point at its highest point along [110] is magnetic, which lowers it by 0.19 eV in r²SCAN, and it wasn't relaxed in that state.", "r²SCAN": -1.21, "PBEsol": -1.18, "RPBE": -1.15}, {"member": "C as an interstitial", "note": "For C as an interstitial, at the interface: in r²SCAN and RPBE, the cell without the defect is magnetic, which may be an artefact. For C as an interstitial, at the interface: the final single point at its lowest form is magnetic, which lowers it by 0.25 eV in r²SCAN and 0.05 eV in RPBE, and it wasn't relaxed in that state. For C as an interstitial, at the interface: the final single point at its highest point along [110] is magnetic, which lowers it by 0.29 eV in r²SCAN and 0.06 eV in RPBE, and it wasn't relaxed in that state.", "r²SCAN": -2.47, "PBEsol": -2.42, "RPBE": -2.33}, {"member": "N as an interstitial", "note": "For N as an interstitial, at the interface: in r²SCAN and RPBE, the cell without the defect is magnetic, which may be an artefact. For N as an interstitial, at the interface: the final single point at its lowest form is magnetic, which lowers it by 0.24 eV in r²SCAN and 0.05 eV in RPBE, and it wasn't relaxed in that state. For N as an interstitial, at the interface: the final single point at its highest point along [110] is magnetic, which lowers it by 0.24 eV in r²SCAN and 0.05 eV in RPBE, and it wasn't relaxed in that state.", "r²SCAN": -2.38, "PBEsol": -2.45, "RPBE": -2.26}, {"member": "O as an interstitial", "note": "For O as an interstitial, at the interface: in r²SCAN and RPBE, the cell without the defect is magnetic, which may be an artefact. For O as an interstitial, at the interface: the final single point at its lowest form is magnetic, which lowers it by 0.26 eV in r²SCAN and 0.05 eV in RPBE, and it wasn't relaxed in that state. For O as an interstitial, at the interface: the final single point at its highest point along [110] is magnetic, which lowers it by 0.29 eV in r²SCAN and 0.06 eV in RPBE, and it wasn't relaxed in that state.", "r²SCAN": -2.77, "PBEsol": -2.72, "RPBE": -2.59}, {"member": "F as an interstitial", "note": "For F as an interstitial, at the interface: in this narrow cell it can travel through its periodic image, by a closed row of displaced atoms or by leaving a part of itself behind, which is no lone defect's route. Such forms, and the hops whose proposed paths do so, were set aside. For F as an interstitial, at the interface: its lowest form also has Si of the clean cell over 0.7 Å from any site, as when the guest pushes an atom aside or takes its place, or the other material flexes. The relaxed hops of its routes don't pass that form, so its barriers assume equilibrium between the forms, and leaving it may take more. For F as an interstitial, at the interface: in r²SCAN and RPBE, the cell without the defect is magnetic, which may be an artefact. For F as an interstitial, at the interface: the final single point at its lowest form is magnetic, which lowers it by 0.22 eV in r²SCAN, and it wasn't relaxed in that state. For F as an interstitial, at the interface: the final single point at its highest point along [110] is magnetic, which lowers it by 0.16 eV in r²SCAN, and it wasn't relaxed in that state. For F as an interstitial, in the perfect crystal: its lowest form also has Si of the clean cell over 0.7 Å from any site, as when the guest pushes an atom aside or takes its place.", "r²SCAN": -2.93, "PBEsol": -2.68, "RPBE": -2.73}, {"member": "the Si interstitial", "note": "For the Si interstitial, at the interface: in r²SCAN and RPBE, the cell without the defect is magnetic, which may be an artefact. For the Si interstitial, at the interface: the final single point at its lowest form is magnetic, which lowers it by 0.14 eV in r²SCAN, and it wasn't relaxed in that state. For the Si interstitial, at the interface: the final single point at its highest point along [110] is magnetic, which lowers it by 0.21 eV in r²SCAN, and it wasn't relaxed in that state. For the Si interstitial, at the interface: its highest hop along [110] moves 7 atoms at once, by 10.8 Å in all, in a cell only 12.6 Å wide, so its barrier may depend on that width.", "r²SCAN": -2.37, "PBEsol": -2.38, "RPBE": -2.34}], "agreement": {"margin": 0.05, "all methods": {"on_each_member's_sign": {"agree": 7, "disagree": 0}, "on_each_pair's_order": {"agree": 17, "disagree": 1, "too_close_to_tell": 3}}, "PBEsol against r²SCAN": {"on_each_member's_sign": {"agree": 7, "disagree": 0}, "on_each_pair's_order": {"agree": 17, "disagree": 0, "too_close_to_tell": 4}, "mean_difference": 0.0543, "mean_absolute_difference_as_percent_of_the_mean_size": 3.5, "mean_absolute_difference_in_changes_between_members_as_percent_of_their_mean_size": 13.3}, "RPBE against r²SCAN": {"on_each_member's_sign": {"agree": 7, "disagree": 0}, "on_each_pair's_order": {"agree": 19, "disagree": 0, "too_close_to_tell": 2}, "mean_difference": 0.116, "mean_absolute_difference_as_percent_of_the_mean_size": 5.3, "mean_absolute_difference_in_changes_between_members_as_percent_of_their_mean_size": 9.3}}}, {"quantity": "migration barrier in the easiest direction less the perfect crystal's, in eV", "methods_and_checks": ["r²SCAN forms and saddles in the DFT code, from a learned potential's search, with the other methods as single points on those structures, scaled to their own lattices. They're at 0 K, with one defect in a small periodic cell. Each migration barrier counts from the lowest state in its own cell, so an interface that binds the mover can have a higher one than the crystal and still carry more. A migration barrier leaves out the cost of forming the defect. Antisites weren't sought beside a guest, while one of the host's own defects stands for any small group that was found with that atom less or more. Guests weren't tried inside the liner or cap. This sort missed its lab check, of activation energies along wires' interfaces. Differences between liners or caps were off by 0.39 eV, or 128% of their measured size. Real liners and caps are often amorphous, and ours are crystals."], "members": [{"member": "H as an interstitial", "note": "For H as an interstitial, at the interface: in r²SCAN and RPBE, the cell without the defect is magnetic, which may be an artefact. For H as an interstitial, at the interface: the final single point at its lowest form is magnetic, which lowers it by 0.29 eV in r²SCAN and 0.06 eV in RPBE, and it wasn't relaxed in that state. For H as an interstitial, at the interface: the final single point at its highest point along [110] is magnetic, which lowers it by 0.24 eV in r²SCAN, and it wasn't relaxed in that state.", "r²SCAN": 0.86, "PBEsol": 0.68, "RPBE": 0.75}, {"member": "B as an interstitial", "note": "For B as an interstitial, at the interface: in r²SCAN and RPBE, the cell without the defect is magnetic, which may be an artefact. For B as an interstitial, at the interface: the final single point at its lowest form is magnetic, which lowers it by 0.28 eV in r²SCAN and 0.06 eV in RPBE, and it wasn't relaxed in that state. For B as an interstitial, at the interface: the final single point at its highest point along [110] is magnetic, which lowers it by 0.19 eV in r²SCAN, and it wasn't relaxed in that state.", "r²SCAN": 0.25, "PBEsol": 0.01, "RPBE": 0.13}, {"member": "C as an interstitial", "note": "For C as an interstitial, at the interface: in r²SCAN and RPBE, the cell without the defect is magnetic, which may be an artefact. For C as an interstitial, at the interface: the final single point at its lowest form is magnetic, which lowers it by 0.25 eV in r²SCAN and 0.05 eV in RPBE, and it wasn't relaxed in that state. For C as an interstitial, at the interface: the final single point at its highest point along [110] is magnetic, which lowers it by 0.29 eV in r²SCAN and 0.06 eV in RPBE, and it wasn't relaxed in that state.", "r²SCAN": 0.75, "PBEsol": 0.8, "RPBE": 0.72}, {"member": "N as an interstitial", "note": "For N as an interstitial, at the interface: in r²SCAN and RPBE, the cell without the defect is magnetic, which may be an artefact. For N as an interstitial, at the interface: the final single point at its lowest form is magnetic, which lowers it by 0.24 eV in r²SCAN and 0.05 eV in RPBE, and it wasn't relaxed in that state. For N as an interstitial, at the interface: the final single point at its highest point along [110] is magnetic, which lowers it by 0.24 eV in r²SCAN and 0.05 eV in RPBE, and it wasn't relaxed in that state.", "r²SCAN": 0.99, "PBEsol": 1.05, "RPBE": 0.91}, {"member": "O as an interstitial", "note": "For O as an interstitial, at the interface: in r²SCAN and RPBE, the cell without the defect is magnetic, which may be an artefact. For O as an interstitial, at the interface: the final single point at its lowest form is magnetic, which lowers it by 0.26 eV in r²SCAN and 0.05 eV in RPBE, and it wasn't relaxed in that state. For O as an interstitial, at the interface: the final single point at its highest point along [110] is magnetic, which lowers it by 0.29 eV in r²SCAN and 0.06 eV in RPBE, and it wasn't relaxed in that state.", "r²SCAN": 1.37, "PBEsol": 1.36, "RPBE": 1.3}, {"member": "F as an interstitial", "note": "For F as an interstitial, at the interface: in this narrow cell it can travel through its periodic image, by a closed row of displaced atoms or by leaving a part of itself behind, which is no lone defect's route. Such forms, and the hops whose proposed paths do so, were set aside. For F as an interstitial, at the interface: its lowest form also has Si of the clean cell over 0.7 Å from any site, as when the guest pushes an atom aside or takes its place, or the other material flexes. The relaxed hops of its routes don't pass that form, so its barriers assume equilibrium between the forms, and leaving it may take more. For F as an interstitial, at the interface: in r²SCAN and RPBE, the cell without the defect is magnetic, which may be an artefact. For F as an interstitial, at the interface: the final single point at its lowest form is magnetic, which lowers it by 0.22 eV in r²SCAN, and it wasn't relaxed in that state. For F as an interstitial, at the interface: the final single point at its highest point along [110] is magnetic, which lowers it by 0.16 eV in r²SCAN, and it wasn't relaxed in that state. For F as an interstitial, in the perfect crystal: its lowest form also has Si of the clean cell over 0.7 Å from any site, as when the guest pushes an atom aside or takes its place.", "r²SCAN": 1.73, "PBEsol": 1.63, "RPBE": 1.55}, {"member": "the Si interstitial", "note": "For the Si interstitial, at the interface: in r²SCAN and RPBE, the cell without the defect is magnetic, which may be an artefact. For the Si interstitial, at the interface: the final single point at its lowest form is magnetic, which lowers it by 0.14 eV in r²SCAN, and it wasn't relaxed in that state. For the Si interstitial, at the interface: the final single point at its highest point along [110] is magnetic, which lowers it by 0.21 eV in r²SCAN, and it wasn't relaxed in that state. For the Si interstitial, at the interface: its highest hop along [110] moves 7 atoms at once, by 10.8 Å in all, in a cell only 12.6 Å wide, so its barrier may depend on that width.", "r²SCAN": 1.16, "PBEsol": 1.07, "RPBE": 1.08}], "agreement": {"margin": 0.05, "all methods": {"on_each_member's_sign": {"agree": 6, "disagree": 0, "too_close_to_tell": 1}, "on_each_pair's_order": {"agree": 19, "disagree": 1, "too_close_to_tell": 1}}, "PBEsol against r²SCAN": {"on_each_member's_sign": {"agree": 6, "disagree": 0, "too_close_to_tell": 1}, "on_each_pair's_order": {"agree": 19, "disagree": 1, "too_close_to_tell": 1}, "mean_difference": -0.0729, "mean_absolute_difference_as_percent_of_the_mean_size": 10.3, "mean_absolute_difference_in_changes_between_members_as_percent_of_their_mean_size": 24.2}, "RPBE against r²SCAN": {"on_each_member's_sign": {"agree": 7, "disagree": 0}, "on_each_pair's_order": {"agree": 20, "disagree": 0, "too_close_to_tell": 1}, "mean_difference": -0.0957, "mean_absolute_difference_as_percent_of_the_mean_size": 9.4, "mean_absolute_difference_in_changes_between_members_as_percent_of_their_mean_size": 9.7}}}, {"quantity": "activation energy of that mover's dilute flux in the easiest direction less the perfect crystal's, in eV (with the segregation energy counted)", "methods_and_checks": ["r²SCAN forms and saddles in the DFT code, from a learned potential's search, with the other methods as single points on those structures, scaled to their own lattices. They're at 0 K, with one defect in a small periodic cell. Each migration barrier counts from the lowest state in its own cell, so an interface that binds the mover can have a higher one than the crystal and still carry more. A migration barrier leaves out the cost of forming the defect. Antisites weren't sought beside a guest, while one of the host's own defects stands for any small group that was found with that atom less or more. Guests weren't tried inside the liner or cap. This sort missed its lab check, of activation energies along wires' interfaces. Differences between liners or caps were off by 0.39 eV, or 128% of their measured size. Real liners and caps are often amorphous, and ours are crystals."], "members": [{"member": "H as an interstitial", "note": "For H as an interstitial, at the interface: in r²SCAN and RPBE, the cell without the defect is magnetic, which may be an artefact. For H as an interstitial, at the interface: the final single point at its lowest form is magnetic, which lowers it by 0.29 eV in r²SCAN and 0.06 eV in RPBE, and it wasn't relaxed in that state. For H as an interstitial, at the interface: the final single point at its highest point along [110] is magnetic, which lowers it by 0.24 eV in r²SCAN, and it wasn't relaxed in that state.", "r²SCAN": -0.24, "PBEsol": -0.34, "RPBE": -0.26}, {"member": "B as an interstitial", "note": "For B as an interstitial, at the interface: in r²SCAN and RPBE, the cell without the defect is magnetic, which may be an artefact. For B as an interstitial, at the interface: the final single point at its lowest form is magnetic, which lowers it by 0.28 eV in r²SCAN and 0.06 eV in RPBE, and it wasn't relaxed in that state. For B as an interstitial, at the interface: the final single point at its highest point along [110] is magnetic, which lowers it by 0.19 eV in r²SCAN, and it wasn't relaxed in that state.", "r²SCAN": -0.95, "PBEsol": -1.17, "RPBE": -1.02}, {"member": "C as an interstitial", "note": "For C as an interstitial, at the interface: in r²SCAN and RPBE, the cell without the defect is magnetic, which may be an artefact. For C as an interstitial, at the interface: the final single point at its lowest form is magnetic, which lowers it by 0.25 eV in r²SCAN and 0.05 eV in RPBE, and it wasn't relaxed in that state. For C as an interstitial, at the interface: the final single point at its highest point along [110] is magnetic, which lowers it by 0.29 eV in r²SCAN and 0.06 eV in RPBE, and it wasn't relaxed in that state.", "r²SCAN": -1.71, "PBEsol": -1.62, "RPBE": -1.61}, {"member": "N as an interstitial", "note": "For N as an interstitial, at the interface: in r²SCAN and RPBE, the cell without the defect is magnetic, which may be an artefact. For N as an interstitial, at the interface: the final single point at its lowest form is magnetic, which lowers it by 0.24 eV in r²SCAN and 0.05 eV in RPBE, and it wasn't relaxed in that state. For N as an interstitial, at the interface: the final single point at its highest point along [110] is magnetic, which lowers it by 0.24 eV in r²SCAN and 0.05 eV in RPBE, and it wasn't relaxed in that state.", "r²SCAN": -1.39, "PBEsol": -1.4, "RPBE": -1.35}, {"member": "O as an interstitial", "note": "For O as an interstitial, at the interface: in r²SCAN and RPBE, the cell without the defect is magnetic, which may be an artefact. For O as an interstitial, at the interface: the final single point at its lowest form is magnetic, which lowers it by 0.26 eV in r²SCAN and 0.05 eV in RPBE, and it wasn't relaxed in that state. For O as an interstitial, at the interface: the final single point at its highest point along [110] is magnetic, which lowers it by 0.29 eV in r²SCAN and 0.06 eV in RPBE, and it wasn't relaxed in that state.", "r²SCAN": -1.4, "PBEsol": -1.36, "RPBE": -1.29}, {"member": "F as an interstitial", "note": "For F as an interstitial, at the interface: in this narrow cell it can travel through its periodic image, by a closed row of displaced atoms or by leaving a part of itself behind, which is no lone defect's route. Such forms, and the hops whose proposed paths do so, were set aside. For F as an interstitial, at the interface: its lowest form also has Si of the clean cell over 0.7 Å from any site, as when the guest pushes an atom aside or takes its place, or the other material flexes. The relaxed hops of its routes don't pass that form, so its barriers assume equilibrium between the forms, and leaving it may take more. For F as an interstitial, at the interface: in r²SCAN and RPBE, the cell without the defect is magnetic, which may be an artefact. For F as an interstitial, at the interface: the final single point at its lowest form is magnetic, which lowers it by 0.22 eV in r²SCAN, and it wasn't relaxed in that state. For F as an interstitial, at the interface: the final single point at its highest point along [110] is magnetic, which lowers it by 0.16 eV in r²SCAN, and it wasn't relaxed in that state. For F as an interstitial, in the perfect crystal: its lowest form also has Si of the clean cell over 0.7 Å from any site, as when the guest pushes an atom aside or takes its place.", "r²SCAN": -1.21, "PBEsol": -1.05, "RPBE": -1.17}, {"member": "the Si interstitial", "note": "For the Si interstitial, at the interface: in r²SCAN and RPBE, the cell without the defect is magnetic, which may be an artefact. For the Si interstitial, at the interface: the final single point at its lowest form is magnetic, which lowers it by 0.14 eV in r²SCAN, and it wasn't relaxed in that state. For the Si interstitial, at the interface: the final single point at its highest point along [110] is magnetic, which lowers it by 0.21 eV in r²SCAN, and it wasn't relaxed in that state. For the Si interstitial, at the interface: its highest hop along [110] moves 7 atoms at once, by 10.8 Å in all, in a cell only 12.6 Å wide, so its barrier may depend on that width.", "r²SCAN": -1.21, "PBEsol": -1.31, "RPBE": -1.26}], "agreement": {"margin": 0.05, "all methods": {"on_each_member's_sign": {"agree": 7, "disagree": 0}, "on_each_pair's_order": {"agree": 17, "disagree": 1, "too_close_to_tell": 3}}, "PBEsol against r²SCAN": {"on_each_member's_sign": {"agree": 7, "disagree": 0}, "on_each_pair's_order": {"agree": 17, "disagree": 1, "too_close_to_tell": 3}, "mean_difference": -0.02, "mean_absolute_difference_as_percent_of_the_mean_size": 8.9, "mean_absolute_difference_in_changes_between_members_as_percent_of_their_mean_size": 30.2}, "RPBE against r²SCAN": {"on_each_member's_sign": {"agree": 7, "disagree": 0}, "on_each_pair's_order": {"agree": 18, "disagree": 0, "too_close_to_tell": 3}, "mean_difference": 0.0214, "mean_absolute_difference_as_percent_of_the_mean_size": 5.3, "mean_absolute_difference_in_changes_between_members_as_percent_of_their_mean_size": 16.4}}}]}